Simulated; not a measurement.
{"material": "amorphous Si₅₈Mg₃₇Ti₅ oxide", "family": "silicate, aluminate and oxynitride glasses", "design": {"Al": 0, "Mg": 37, "Sr": 0, "La": 0, "Y": 0, "Sc": 0, "Ta": 0, "Ti": 5, "nitrogen": 0}, "nominal_atomic_percent": {"Si": 22.05, "Mg": 14.07, "Ti": 1.9, "O": 61.98}, "method": "One small cell of this glass, which a learned potential quenched from the melt. r²SCAN in the DFT code relaxed the atoms without spin, in a cell whose volume the potential had set, and HSE06 was run on the result. A gap lies between a cell's highest filled and lowest empty levels at Γ, so tail and defect states count. The formation energy is from the elements' crystals and O₂ and N₂ molecules, with no correction. The quench is many orders of magnitude faster than any real melt's, and the glass has no hydrogen or pores, so a deposited film may be denser or lighter. This composition may crystallise or unmix when it is really melted.", "check_against_measurements": "None of these values has been checked against measurements.", "atoms_in_the_cell": {"Mg": 11, "O": 49, "Si": 18, "Ti": 1}, "shows_crystalline_order": false, "formation_energy_ev_per_atom": -2.91, "r2scan_gap_ev": 2.44, "hse06_gap_ev": 3.751, "relaxation": {"converged": true, "steps": 7, "energy_change_ev": -0.13, "largest_force_left_ev_per_angstrom": 0.033}, "structure_from_the_learned_potential": {"cubic_cell_side_angstrom": 10.2, "positions_angstrom": {"Mg": [[9.772, 0.122, 1.588], [1.099, 7.387, 4.162], [7.931, 5.961, 0.092], [0.922, 6.727, 0.975], [2.828, 4.968, 5.824], [2.936, 3.824, 0.266], [0.992, 0.943, 9.616], [4.355, 0.059, 4.005], [4.256, 7.235, 5.461], [1.55, 0.228, 4.339], [8.898, 7.622, 2.801]], "O": [[1.407, 3.581, 2.974], [2.617, 6.559, 4.836], [8.987, 4.294, 7.051], [0.965, 9.036, 5.568], [5.935, 9.369, 7.899], [8.328, 3.937, 9.601], [9.271, 7.576, 4.719], [9.385, 8.018, 7.416], [7.496, 7.794, 9.269], [4.748, 6.279, 1.57], [1.345, 4.082, 6.445], [8.694, 9.968, 5.776], [3.6, 2.85, 1.867], [5.594, 1.069, 5.887], [9.8, 1.827, 0.415], [9.171, 3.938, 1.86], [9.98, 0.778, 3.606], [7.395, 6.507, 1.945], [4.895, 2.141, 9.929], [4.344, 5.121, 9.509], [4.787, 7.523, 9.451], [2.826, 7.976, 0.791], [10.012, 2.045, 5.934], [0.617, 8.396, 2.192], [6.05, 9.508, 0.403], [2.386, 2.352, 9.229], [6.047, 3.717, 5.379], [6.572, 4.937, 8.125], [4.375, 9.142, 5.727], [2.948, 1.581, 4.137], [2.396, 5.654, 0.453], [9.662, 6.853, 9.894], [5.782, 8.363, 2.876], [7.292, 2.192, 1.017], [4.406, 3.31, 7.664], [0.197, 5.996, 2.719], [2.817, 9.284, 3.212], [5.64, 0.664, 2.546], [1.682, 0.221, 1.062], [9.597, 4.224, 4.523], [3.859, 0.705, 7.799], [3.76, 4.048, 4.209], [5.899, 3.673, 2.697], [7.226, 2.47, 7.393], [5.624, 5.983, 4.005], [9.761, 9.536, 9.599], [4.386, 5.775, 6.824], [7.726, 1.903, 4.718], [8.072, 9.402, 2.157]], "Si": [[2.111, 9.063, 1.776], [5.914, 6.753, 2.548], [6.018, 8.548, 9.295], [9.169, 8.167, 9.028], [7.796, 3.866, 8.022], [2.869, 2.948, 3.31], [3.877, 2.091, 8.647], [6.655, 2.292, 5.863], [8.684, 2.907, 0.694], [9.624, 8.618, 5.911], [3.79, 6.575, 0.262], [4.92, 4.846, 8.014], [10.098, 3.693, 6.0], [9.119, 1.101, 4.929], [6.494, 9.564, 1.964], [10.199, 4.426, 3.036], [5.389, 4.339, 4.052], [4.933, 10.118, 6.869]], "Ti": [[5.529, 2.274, 1.501]]}}, "structure_relaxed_by_dft": {"cubic_cell_side_angstrom": 10.2, "positions_angstrom": {"Mg": [[9.773, 0.089, 1.599], [1.165, 7.465, 4.169], [7.93, 5.989, 0.073], [0.918, 6.749, 0.967], [2.829, 4.981, 5.805], [2.902, 3.835, 0.275], [0.995, 0.931, 9.622], [4.314, 0.021, 3.985], [4.231, 7.242, 5.533], [1.517, 0.269, 4.332], [8.907, 7.579, 2.834]], "O": [[1.423, 3.588, 2.957], [2.648, 6.568, 4.822], [9.044, 4.298, 7.069], [0.963, 9.084, 5.566], [5.93, 9.392, 7.916], [8.334, 3.943, 9.602], [9.339, 7.562, 4.728], [9.415, 8.045, 7.417], [7.486, 7.807, 9.258], [4.709, 6.297, 1.585], [1.386, 4.019, 6.399], [8.664, 9.946, 5.743], [3.621, 2.843, 1.847], [5.589, 1.095, 5.917], [9.79, 1.825, 0.405], [9.171, 3.923, 1.869], [9.957, 0.808, 3.593], [7.362, 6.527, 1.912], [4.9, 2.08, 9.94], [4.391, 5.097, 9.551], [4.765, 7.52, 9.419], [2.819, 7.983, 0.797], [9.983, 2.018, 5.942], [0.603, 8.404, 2.182], [6.02, 9.467, 0.426], [2.393, 2.362, 9.229], [6.047, 3.726, 5.369], [6.597, 4.95, 8.122], [4.377, 9.16, 5.738], [2.945, 1.577, 4.108], [2.376, 5.67, 0.397], [9.648, 6.864, 9.888], [5.755, 8.357, 2.91], [7.281, 2.206, 1.017], [4.43, 3.306, 7.702], [0.206, 5.987, 2.694], [2.775, 9.254, 3.234], [5.626, 0.65, 2.542], [1.687, 0.241, 1.084], [9.622, 4.204, 4.521], [3.838, 0.702, 7.808], [3.769, 4.044, 4.192], [5.925, 3.658, 2.684], [7.243, 2.493, 7.384], [5.641, 5.969, 3.995], [9.774, 9.531, 9.624], [4.367, 5.77, 6.866], [7.706, 1.904, 4.71], [8.058, 9.383, 2.17]], "Si": [[2.099, 9.069, 1.777], [5.891, 6.752, 2.549], [6.007, 8.542, 9.296], [9.177, 8.179, 9.02], [7.824, 3.882, 8.007], [2.88, 2.953, 3.287], [3.878, 2.088, 8.659], [6.658, 2.308, 5.864], [8.693, 2.911, 0.695], [9.64, 8.633, 5.903], [3.774, 6.581, 0.257], [4.936, 4.844, 8.041], [10.126, 3.661, 5.992], [9.092, 1.086, 4.924], [6.484, 9.534, 1.98], [0.009, 4.425, 3.037], [5.385, 4.332, 4.025], [4.934, 10.14, 6.881]], "Ti": [[5.525, 2.25, 1.486]]}}, "run_times": ["a learned potential's quench at 7 K/ps in LAMMPS, 4 melts to a run, 4 runs (400 to 402 atoms): 2,746 to 2,831 s each on 4 vCPUs (Intel Xeon).", "a learned potential's quench of 6 small cells in LAMMPS (79 atoms): 160 s on 4 vCPUs (Intel Xeon).", "r²SCAN relaxation, 6 runs (79 to 81 atoms): 38 to 97 s each on 16 vCPUs (Intel Xeon).", "r²SCAN single point, 6 runs (79 to 81 atoms): 6 to 13 s each on 16 vCPUs (AMD EPYC, Intel Xeon).", "HSE06 single point, 6 runs (79 to 81 atoms): 16 to 26 s each on 16 vCPUs (AMD EPYC, Intel Xeon)."]}